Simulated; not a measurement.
{"material": "C2/m TiO(20-1) on P4/nmm LaOCl(001)", "family": "metals on semiconductors and insulators", "design": {"substrate": "LaOCl", "film": "TiO", "fit": 1}, "method": "One abrupt interface between two stoichiometric slabs in vacuum, at 0 K, with the film strained to the substrate. Indices are on the axes of each space group's standard setting. Each crystal was relaxed beforehand in r²SCAN+rVV10 in VASP. The learned potential PET-MAD ranked its faces and endings, and with D3 chose the arrangement, and but for magnetic metals and some other magnets set the film's thinning and inner displacements and each slab's far face, which DFT holds as they are. r²SCAN+rVV10 in our DFT code (PAW, 480 eV, dipole correction) relaxed up to 6 Å on each side of the interface, and the same atoms of each slab alone, for up to three pairs of endings. The values are those of the pair with the highest work of separation less the cost of its two cuts, which is the potential's less what the bare slabs gain in DFT. Band edges are those of the unstrained bulk crystals in HSE06, plus any spin–orbit shift from r²SCAN in VASP, lined up by the atoms' potentials in each slab's middle, and followed to the interface along any field there.", "check_against_measurements": {"summary": "The barriers were compared with published measurements on 249 pairs, whatever face was measured and with a pair's two barriers related by its measured gap, and were 0.45 eV off for electrons and 0.53 for holes (root mean square), with the largest misses on wide gaps. Their differences between two substrates under one metal beat predicting none, though for electrons only narrowly without the gaps of over 5 eV, but those between two metals on one substrate didn't: they were 0.44 eV off against 0.38, though 70% of those measured at 0.2 eV or more had the right sign. The works were compared with those of 62 pairs, mostly from liquid drops on ceramics or glass and then raised by 28% (the median by which the solid metals' calculated surface energies exceed their liquids' measured surface tensions), and were 0.76 J/m² too high on average, most of all on nitrides, SiC and diamond, and their differences were worse than predicting none (1.04 against 0.54 J/m²). The dipole is unchecked. Where two metals' barriers were calculated to differ by 0.65 eV or more, the measured difference was typically a third of that, so a ranking of metals is the calculation's, and may not hold in real contacts. The 25 electron barriers that were calculated at 0.6 eV or less, with 1.5 eV or more for holes, were 0.5 eV too low on average. About a fifth of the library was added after this comparison: most of its magnets, ordered alloys and semimetals, every crystal of over 24 atoms, and those with Pr, Nd or a noble gas. Eleven electron barriers with those metals, seven of them Cr's, were then 0.77 eV off, or 0.43 without Cr on BN, which was 2.2 eV too low. Three more were stopped unfinished.", "properties": {"electron barrier": {"bar": "missed, with an error in a change of substrate of 0.63 eV, against a bar of 0.40 and 1.31 for predicting no change", "least_change_taken_as_resolved": "0.65 eV"}, "hole barrier": {"bar": "missed, with an error in a change of substrate of 0.80 eV, against a bar of 0.40 and 1.71 for predicting no change", "least_change_taken_as_resolved": "0.8 eV"}}, "failed": {"a barrier's change between two metals on one substrate": "an error of 0.44 eV, against a bar of 0.40 and 0.38 for predicting no change", "work of separation": "an error in a change of 1.04 J/m², against a bar of 0.45 and 0.54 for predicting no change"}}, "known_limit": "Against measurements of liquid metals on crystals with a gap, this method's works of separation did worse than predicting no change. They are those of ideal, clean faces, and can be many times the measured ones, above all on diamond, SiC and nitrides.", "warnings": ["Nothing tests how far the two crystals would react in time, or whether this interface could be grown. Other faces, endings or oxygen contents can give very different values."], "caution": "Some of these results are doubtful; see the notes after them.", "substrate": {"formula": "LaOCl", "space_group": "P4/nmm", "lattice_lengths_A": [4.099, 4.099, 6.889], "face": "(001)", "cells_in_the_ending": 1, "outer_planes_before_relaxing": "Cl, La at 1.3 Å, O₂ at 2.5 Å", "on_the_relaxed_bare_face": "each element's outermost atom lies at a depth of 0.0 Å for Cl, 1.4 Å for La and 2.6 Å for O", "hse06_gap_eV": 5.6, "r2scan_rvv10_gap_without_spin_orbit_coupling_eV": 4.47, "spin_orbit_coupling_included": true, "bare_ionisation_energy_eV": 8.01, "bare_electron_affinity_eV": 2.41}, "film": {"formula": "TiO", "space_group": "C2/m", "lattice_lengths_A": [9.291, 4.128, 5.825], "face": "(20-1)", "cells_in_the_ending": 1, "outer_planes_before_relaxing": "Ti₃O₂, TiO₃ at 2.1 Å, Ti at 2.3 Å", "on_the_relaxed_bare_face": "each element's outermost atom lies at a depth of 0.0 Å for O and 0.4 Å for Ti", "note": "The lattice lengths are the unstrained crystal's, and the bare levels the strained film's.", "bare_work_function_eV": 2.88}, "fit": "2 cells of TiO(20-1) on 3 of LaOCl(001), with [010] along [100], in 50.4 Å² and 114 atoms; the film is strained by −0.7% and −2.0% in the plane and +0.2% along its normal", "values": {"electron_barrier_eV": 0.54, "hole_barrier_eV": 5.06, "work_of_separation_J_per_m2": 0.5, "shortest_distance_across_A": 2.71, "interface_dipole_eV": -0.07}, "standard_errors": {"work_of_separation_J_per_m2": 0.02, "electron_barrier_eV": 0.2, "hole_barrier_eV": 0.2, "interface_dipole_eV": 0.26, "shortest_distance_across_A": 0.03}, "definitions": {"electron_barrier_eV": "The substrate's conduction edge less the Fermi level.", "hole_barrier_eV": "The Fermi level less the substrate's valence edge.", "work_of_separation_J_per_m2": "The energy to part the interface into two relaxed slabs, with the film still strained.", "shortest_distance_across_A": "The shortest distance between an atom of the substrate and one of the film.", "interface_dipole_eV": "How far joining raises the film's levels against the substrate's, from where a common vacuum level puts them.", "standard_errors": "Rough allowances for tied endings, a field in a slab, charge in r²SCAN's bands or a semimetal's gap on the k-mesh. They aren't statistical, and leave out the method's own error."}, "search": ["the learned potential PET-MAD, with D3's dispersion, relaxed 32 placings of 2 pairs of endings, and has a work of separation of 0.81 J/m² for this one", "LaOCl ends, before relaxing and in one cell of its face, in Cl, La at 1.3 Å, O₂ at 2.5 Å", "TiO ends, before relaxing and in one cell of its face, in Ti₃O₂, TiO₃ at 2.1 Å, Ti at 2.3 Å"], "other_endings": ["in the same DFT with TiO ending in TiO₃, Ti at 0.3 Å, Ti₃O₂ at 2.2 Å, which ranks 0.01 J/m² behind: electron barrier 0.46 eV, hole barrier 5.14 eV, dipole −0.41 eV and work of separation 0.46 J/m², with a bare work function of 2.46 eV for TiO and Ti–Cl nearest across (its joined cell's furthest atom, of Ti, moved 0.29 Å; less sure, for charge in r²SCAN's own bands)", "another pair of endings ties with the first, in this ranking or in the potential's alone, so its values could have come first"], "bonding": "shortest distance across 2.71 Å (Ti–Cl, the film's atom first); contacts within 1.17 times their covalent radii and 0.7 Å of both atoms' shortest: Ti–Cl 6.0 per nm² at 2.71–2.78 Å, Ti–La 6.0 per nm² at 4.19–4.25 Å", "structure": {"cell_A": [[4.099, 0.0, 0.0], [0.0, 12.297, 0.0], [0.0, 0.0, 46.08]], "symbols": "Cl La O O La Cl Cl La O O La Cl Cl La O O La Cl Cl La O O La Cl Cl La O O La Cl Cl La O O La Cl Cl La O O La Cl Cl La O O La Cl Cl La O O La Cl Ti O O O Ti O Ti Ti Ti O Ti O O O Ti O Ti Ti Ti O Ti O O O Ti O Ti Ti Ti O Ti O O O Ti O Ti Ti Ti O Ti O O O Ti O Ti Ti Ti O Ti O O O Ti O Ti Ti Ti O", "substrate_atoms": 54, "positions_from_the_learned_potential_A": [[2.05, 0.0, 6.99], [0.0, 2.05, 8.41], [0.01, 0.0, 9.62], [2.05, 2.05, 9.62], [2.05, 0.0, 10.83], [0.0, 2.05, 12.18], [2.05, 0.0, 13.98], [0.0, 2.05, 15.32], [0.0, 0.0, 16.53], [2.05, 2.05, 16.53], [2.05, 0.0, 17.74], [0.0, 2.05, 19.07], [2.05, 0.0, 20.87], [0.0, 2.05, 22.14], [0.01, 12.29, 23.4], [2.05, 2.05, 23.4], [2.05, 12.29, 24.56], [0.01, 2.03, 26.05], [2.05, 4.1, 6.99], [0.0, 6.15, 8.41], [0.01, 4.1, 9.62], [2.05, 6.15, 9.62], [2.05, 4.1, 10.83], [0.0, 6.15, 12.18], [2.05, 4.1, 13.98], [0.0, 6.15, 15.32], [0.0, 4.1, 16.53], [2.05, 6.15, 16.53], [2.05, 4.1, 17.74], [0.0, 6.15, 19.07], [2.05, 4.1, 20.87], [0.0, 6.14, 22.14], [0.01, 4.09, 23.41], [2.05, 6.14, 23.4], [2.05, 4.1, 24.57], [0.0, 6.16, 26.03], [2.05, 8.2, 6.99], [0.0, 10.25, 8.41], [0.01, 8.2, 9.62], [2.05, 10.25, 9.62], [2.05, 8.2, 10.83], [0.0, 10.25, 12.18], [2.05, 8.2, 13.98], [0.0, 10.25, 15.32], [0.0, 8.2, 16.53], [2.05, 10.25, 16.53], [2.05, 8.2, 17.74], [0.0, 10.25, 19.07], [2.05, 8.2, 20.87], [0.0, 10.24, 22.14], [0.0, 8.2, 23.39], [2.05, 10.25, 23.4], [2.05, 8.19, 24.56], [0.0, 10.22, 26.04], [2.05, 2.2, 38.97], [0.0, 6.29, 39.07], [2.05, 4.1, 39.03], [4.1, 1.98, 39.09], [2.05, 6.03, 38.94], [2.05, 2.07, 36.99], [2.05, 4.18, 36.99], [0.0, 6.13, 36.99], [0.0, 2.0, 36.99], [0.0, 4.08, 36.9], [2.05, 6.23, 35.01], [2.05, 4.12, 34.89], [0.0, 2.05, 34.9], [0.0, 6.14, 34.89], [0.0, 4.03, 34.79], [2.05, 6.16, 32.89], [0.0, 2.1, 32.85], [2.04, 4.09, 32.84], [0.0, 6.1, 32.81], [2.05, 2.04, 32.78], [0.0, 4.16, 30.72], [4.1, 2.06, 30.76], [4.09, 6.14, 30.77], [2.05, 4.11, 30.8], [0.0, 8.11, 30.66], [4.1, 4.07, 28.52], [4.1, 6.19, 28.75], [2.04, 8.16, 28.83], [2.04, 4.16, 28.83], [2.05, 6.19, 28.46], [4.1, 8.35, 38.97], [2.05, 0.14, 39.07], [0.0, 10.25, 39.03], [2.05, 8.13, 39.09], [4.1, 12.18, 38.94], [0.0, 8.22, 36.99], [0.0, 10.33, 36.99], [2.05, 12.28, 36.99], [2.05, 8.15, 36.99], [2.05, 10.22, 36.9], [0.0, 0.08, 35.01], [0.0, 10.27, 34.89], [2.05, 8.2, 34.9], [2.05, 12.28, 34.89], [2.05, 10.17, 34.79], [0.0, 0.01, 32.88], [2.05, 8.24, 32.87], [4.1, 10.25, 32.83], [2.05, 12.25, 32.82], [0.0, 8.19, 32.79], [2.05, 10.29, 30.72], [2.05, 8.19, 30.83], [2.04, 12.29, 30.79], [0.0, 10.24, 30.77], [2.05, 1.99, 30.64], [2.05, 10.18, 28.5], [2.04, 12.25, 28.87], [4.09, 2.02, 28.71], [0.0, 10.22, 28.72], [4.1, 0.01, 28.51]], "relaxed_positions_A": [[2.05, 0.0, 6.99], [0.0, 2.05, 8.41], [0.01, 0.0, 9.62], [2.05, 2.05, 9.62], [2.05, 0.0, 10.83], [0.0, 2.05, 12.18], [2.05, 0.0, 13.98], [0.0, 2.05, 15.32], [0.0, 0.0, 16.53], [2.05, 2.05, 16.53], [2.05, 0.0, 17.74], [0.0, 2.05, 19.07], [2.05, 0.0, 20.87], [0.0, 2.04, 22.18], [0.0, 12.29, 23.4], [2.05, 2.04, 23.39], [2.05, 12.31, 24.61], [-0.0, 2.03, 25.96], [2.05, 4.1, 6.99], [0.0, 6.15, 8.41], [0.01, 4.1, 9.62], [2.05, 6.15, 9.62], [2.05, 4.1, 10.83], [0.0, 6.15, 12.18], [2.05, 4.1, 13.98], [0.0, 6.15, 15.32], [0.0, 4.1, 16.53], [2.05, 6.15, 16.53], [2.05, 4.1, 17.74], [0.0, 6.15, 19.07], [2.05, 4.1, 20.87], [0.0, 6.14, 22.23], [0.0, 4.08, 23.4], [2.05, 6.15, 23.44], [2.05, 4.06, 24.63], [-0.0, 6.03, 25.99], [2.05, 8.2, 6.99], [0.0, 10.25, 8.41], [0.01, 8.2, 9.62], [2.05, 10.25, 9.62], [2.05, 8.2, 10.83], [0.0, 10.25, 12.18], [2.05, 8.2, 13.98], [0.0, 10.25, 15.32], [0.0, 8.2, 16.53], [2.05, 10.25, 16.53], [2.05, 8.2, 17.74], [0.0, 10.25, 19.07], [2.05, 8.2, 20.87], [0.0, 10.23, 22.22], [0.0, 8.19, 23.47], [2.05, 10.23, 23.44], [2.05, 8.18, 24.67], [0.0, 10.34, 26.0], [2.04, 2.27, 38.96], [-0.0, 6.35, 39.06], [2.05, 4.16, 39.02], [4.09, 2.05, 39.07], [2.04, 6.09, 38.93], [2.05, 2.13, 36.98], [2.05, 4.24, 36.97], [-0.0, 6.19, 36.98], [-0.0, 2.06, 36.98], [-0.0, 4.14, 36.89], [2.05, 6.29, 35.0], [2.05, 4.19, 34.88], [-0.0, 2.12, 34.89], [-0.0, 6.2, 34.88], [-0.0, 4.09, 34.78], [2.05, 6.21, 32.89], [-0.0, 2.16, 32.86], [2.05, 4.14, 32.83], [-0.0, 6.12, 32.8], [2.05, 2.07, 32.73], [-0.0, 4.18, 30.69], [4.1, 2.08, 30.78], [4.1, 6.15, 30.75], [2.05, 4.12, 30.78], [-0.0, 8.1, 30.62], [4.1, 4.1, 28.55], [4.1, 6.23, 28.72], [2.05, 8.15, 28.86], [2.05, 4.14, 28.82], [2.05, 6.19, 28.43], [4.09, 8.41, 38.96], [2.05, 0.2, 39.06], [-0.0, 10.31, 39.02], [2.04, 8.19, 39.07], [4.09, 12.24, 38.93], [-0.0, 8.28, 36.98], [-0.0, 10.39, 36.97], [2.04, 12.34, 36.98], [2.05, 8.21, 36.98], [2.05, 10.29, 36.89], [-0.0, 0.15, 35.0], [-0.0, 10.33, 34.88], [2.05, 8.27, 34.89], [2.05, 12.35, 34.88], [2.05, 10.24, 34.78], [-0.0, 0.06, 32.89], [2.05, 8.3, 32.89], [4.1, 10.29, 32.83], [2.05, 12.25, 32.81], [-0.0, 8.22, 32.76], [2.05, 10.32, 30.67], [2.05, 8.25, 30.85], [2.05, 12.3, 30.79], [-0.0, 10.23, 30.77], [2.05, 1.99, 30.59], [2.05, 10.18, 28.5], [2.05, 12.26, 28.86], [4.1, 2.01, 28.74], [-0.0, 10.14, 28.7], [4.1, -0.0, 28.49]], "largest_force_eV_per_A": 0.063}, "notes_on_the_results": {"warnings": ["The Fermi level has reached r²SCAN's own conduction band, whose carriers hold it back, so the barriers are less sure. The edges are read just behind the relaxed atoms."]}, "run_times": ["structure search with the learned potential PET-MAD and D3 (114 atoms): 215 s on 16 vCPUs (AMD EPYC).", "r²SCAN+rVV10 potentials and edges of a bulk crystal in our DFT code (6 atoms): 6 s on 16 vCPUs (AMD EPYC).", "HSE06 band edges of a bulk crystal in our DFT code (6 atoms): 8 s on 16 vCPUs (AMD EPYC).", "r²SCAN+rVV10 relaxation of a slab in our DFT code, 5 runs (54 to 114 atoms): 86 to 684 s each on 16 vCPUs (Intel Xeon).", "r²SCAN+rVV10 single point of a slab in our DFT code, 5 runs (54 to 114 atoms): 74 to 681 s each on 16 vCPUs (Intel Xeon)."]}